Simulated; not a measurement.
{"property": "wetting of a surface by a metal: the energies of its first pseudomorphic layers", "metal": "Au", "substrate": "Al(100)", "series": ["Whole layers on Al(100), by the metal", "Whole layers of Au, by the substrate"], "slab": "The slab was cut from the bulk crystal, and its lowest 2 atoms are held. Its cell has 9 atoms.", "method": "Plane-wave PAW DFT, with a dipole correction, a 17×17 k-mesh and 0.15 eV of Gaussian smearing, from which the energies are extrapolated to none. r²SCAN+rVV10 (cutoff 450 eV) chose the structures. PBEsol (420 eV), rev-vdW-DF2 (420 eV) and RPBE (420 eV) relaxed those again wherever they give a value, with no wider search. Each of these has its own lattice constant. In the DFT code each final energy had a search for lower electronic states with collinear spins, which doesn't try every magnetic order. There is no spin–orbit, zero-point or thermal term, and no vibrations were calculated. The free atom is in each method's lowest state, which needn't be the real atom's.", "search": "Each layer has one atom in the face's smallest cell. It was relaxed from each deep hollow of the best stack so far. Each method then relaxed the best again from a shifted start with no symmetry, while the other places may be saddles. The buried layer began as the first, with its atom and the substrate's top one swapped. The face's smallest cell allows nothing with a longer period, such as a slightly denser or looser layer, a dislocation, a ripple, or an alloy or antiferromagnetic order within a layer, any of which could lie lower. The clean face is unreconstructed too, which favours wetting where the real one reconstructs.", "definitions": "A layer's energy is the best stack's with it less the best without it, for each atom, over the unstrained bulk metal. If the first is negative, a whole layer is lower than large islands on this bare surface, so the metal wets it in equilibrium. If it's positive, this pseudomorphic layer alone doesn't wet.", "known_errors": "This method missed our own mark against measurements. In r²SCAN+rVV10 the first layer's sign gave the observed growth in 29 of 35 pairs, and wrongly said 'wets' in 1 and 'does not wet' in 5, while guessing that metals alone are wetted gets 29. Most of the latter misses are cobalt's. Real growth needn't be in equilibrium, and no nitride or carbide was among those pairs. On twelve of their own faces, metals' layers, which should be zero, were within 0.04 eV of it (about 1% of their cohesive energies). The smallest cell can hold a layer that isn't stable. Growing a stack layer by layer can miss a lower one. ", "layers'_energies_over_the_bulk_metal_eV": {"layer 1": {"r²SCAN+rVV10": -0.41, "PBEsol": -0.52, "rev-vdW-DF2": -0.44, "RPBE": -0.57}, "layer 2": {"r²SCAN+rVV10": 0.14, "PBEsol": 0.14, "rev-vdW-DF2": 0.11, "RPBE": 0.09}, "layer 3": {"r²SCAN+rVV10": 0.01, "PBEsol": -0.01, "rev-vdW-DF2": 0.0, "RPBE": 0.01}}, "agreement_on_the_sign": {"layer 1": "all 4 methods agree", "layer 2": "all 4 methods agree", "layer 3": "too close to tell, as a value is within 0.04 eV of zero"}, "first_layer's_change_of_the_surface_energy_J_per_m2": {"r²SCAN+rVV10": -0.83, "PBEsol": -1.03, "rev-vdW-DF2": -0.87, "RPBE": -1.11}, "first_layer's_binding_against_free_atoms_eV": {"r²SCAN+rVV10": 4.23, "PBEsol": 4.25, "rev-vdW-DF2": 3.81, "RPBE": 3.03}, "first_layer_buried_under_the_substrate's_top_layer_over_lying_on_it_eV": {"r²SCAN+rVV10": 0.09, "PBEsol": 0.02, "rev-vdW-DF2": 0.0, "RPBE": 0.16}, "free_atom's_unpaired_electrons": {"r²SCAN+rVV10": 1.0, "PBEsol": 1.0, "rev-vdW-DF2": 1.0, "RPBE": 1.0}, "bulk_metal_cohesive_energy_eV": {"r²SCAN+rVV10": 3.82, "PBEsol": 3.73, "rev-vdW-DF2": 3.37, "RPBE": 2.46}, "in_r²SCAN+rVV10": {"surface_cell_ang": [[2.821, 0.0], [0.0, 2.821]], "bulk_metal": "fcc, with a = 4.101 Å", "principal_strains_of_the_layers_percent": {"against its own fcc (100)": [-2.7, -2.7]}, "clean_slab": {"work_function_eV": 4.38}, "with 1 layer": {"neighbours_beneath_from_the_first_layer_up": ["4 Al at 2.68 Å, and straight above Al at a depth of 3.77 Å"], "Hirshfeld_moments_from_the_first_layer_up_muB": [0.0], "top_layer's_d_band_centre_within_-10_to_8_eV_of_the_Fermi_level_eV": -4.85, "work_function_eV": 4.84, "atoms_ang": ["Al 0.000 0.000 2.000", "Al 1.410 1.410 3.995", "Al 0.000 0.000 5.990", "Al 1.410 1.410 7.974", "Al 0.000 0.000 9.963", "Al 1.410 1.410 11.954", "Al 0.000 0.000 13.939", "Al 1.410 1.410 15.946", "Al 0.000 0.000 17.926", "Au 1.410 1.410 19.712"]}, "with 2 layers": {"neighbours_beneath_from_the_first_layer_up": ["4 Al at 2.71 Å, and straight above Al at a depth of 3.83 Å", "4 Au at 2.99 Å, and straight above Al at a depth of 4.05 Å"], "Hirshfeld_moments_from_the_first_layer_up_muB": [0.0, 0.0], "top_layer's_d_band_centre_within_-10_to_8_eV_of_the_Fermi_level_eV": -3.61, "work_function_eV": 5.21, "atoms_ang": ["Al 0.000 0.000 2.000", "Al 1.410 1.410 3.995", "Al 0.000 0.000 6.002", "Al 1.410 1.410 7.994", "Al 0.000 0.000 9.996", "Al 1.410 1.410 12.001", "Al 0.000 0.000 13.988", "Al 1.410 1.410 15.988", "Al 0.000 0.000 17.995", "Au 1.410 1.410 19.822", "Au 2.821 2.821 22.049"]}, "with 3 layers": {"neighbours_beneath_from_the_first_layer_up": ["4 Al at 2.70 Å, and straight above Al at a depth of 3.82 Å", "4 Au at 2.99 Å, and straight above Al at a depth of 4.04 Å", "4 Au at 2.92 Å, and straight above Au at a depth of 4.35 Å"], "Hirshfeld_moments_from_the_first_layer_up_muB": [0.0, 0.0, 0.0], "top_layer's_d_band_centre_within_-10_to_8_eV_of_the_Fermi_level_eV": -3.6, "work_function_eV": 5.2, "atoms_ang": ["Al 0.000 0.000 2.000", "Al 1.410 1.410 3.995", "Al 0.000 0.000 5.997", "Al 1.410 1.410 7.985", "Al 0.000 0.000 9.987", "Al 1.410 1.410 11.987", "Al 0.000 0.000 13.968", "Al 1.410 1.410 15.965", "Al 0.000 0.000 17.969", "Au 1.410 1.410 19.783", "Au 2.821 2.821 22.010", "Au 4.232 4.232 24.135"]}, "with the buried layer": {"top_atoms_ang": ["Al 0.000 0.000 13.934", "Al 1.410 1.410 15.930", "Au 0.000 0.000 17.827", "Al 1.410 1.410 19.898"]}}, "run_times": ["r²SCAN+rVV10 relaxation of a bulk metal in the DFT code, 2 runs (1 atoms): 7 to 8 s each on 8 vCPUs (AMD EPYC).", "r²SCAN+rVV10 relaxation of a clean slab (9 atoms): 28 s on 16 vCPUs (AMD EPYC).", "r²SCAN+rVV10 relaxation of whole layers, with the search for lower states, in the DFT code, 4 runs (10 to 12 atoms): 57 to 80 s each on 8 vCPUs (AMD EPYC).", "r²SCAN+rVV10 relaxation of whole layers from a shifted start, with no symmetry, in the DFT code, 8 runs (10 to 12 atoms): 31 to 65 s each on 8 vCPUs (AMD EPYC).", "PBEsol relaxation of a bulk metal in the DFT code, 2 runs (1 atoms): 5 to 7 s each on 8 vCPUs (AMD EPYC).", "PBEsol relaxation of a clean slab (9 atoms): 7 s on 16 vCPUs (AMD EPYC).", "PBEsol relaxation of whole layers, with the search for lower states, in the DFT code, 4 runs (10 to 12 atoms): 28 to 56 s each on 8 vCPUs (AMD EPYC).", "PBEsol relaxation of whole layers from a shifted start, with no symmetry, in the DFT code, 4 runs (10 to 12 atoms): 27 to 95 s each on 8 vCPUs (AMD EPYC).", "rev-vdW-DF2 relaxation of a bulk metal in the DFT code, 2 runs (1 atoms): 6 to 7 s each on 8 vCPUs (AMD EPYC).", "rev-vdW-DF2 relaxation of a clean slab (9 atoms): 8 s on 16 vCPUs (AMD EPYC).", "rev-vdW-DF2 relaxation of whole layers, with the search for lower states, in the DFT code, 4 runs (10 to 12 atoms): 30 to 51 s each on 8 vCPUs (AMD EPYC).", "rev-vdW-DF2 relaxation of whole layers from a shifted start, with no symmetry, in the DFT code, 4 runs (10 to 12 atoms): 23 to 86 s each on 8 vCPUs (AMD EPYC).", "RPBE relaxation of a bulk metal in the DFT code, 2 runs (1 atoms): 6 to 7 s each on 8 vCPUs (AMD EPYC).", "RPBE relaxation of a clean slab (9 atoms): 6 s on 16 vCPUs (AMD EPYC).", "RPBE relaxation of whole layers, with the search for lower states, in the DFT code, 4 runs (10 to 12 atoms): 27 to 45 s each on 8 vCPUs (AMD EPYC).", "RPBE relaxation of whole layers from a shifted start, with no symmetry, in the DFT code, 4 runs (10 to 12 atoms): 25 to 61 s each on 8 vCPUs (AMD EPYC).", "r²SCAN+rVV10 single point of a clean slab, with the search for lower states, in the DFT code (9 atoms): 28 s on 16 vCPUs (AMD EPYC).", "r²SCAN+rVV10 states of a free atom in the DFT code (1 atoms): 21 s on 8 vCPUs (AMD EPYC).", "PBEsol single point of a clean slab, with the search for lower states, in the DFT code (9 atoms): 17 s on 16 vCPUs (AMD EPYC).", "PBEsol states of a free atom in the DFT code (1 atoms): 10 s on 8 vCPUs (AMD EPYC).", "rev-vdW-DF2 single point of a clean slab, with the search for lower states, in the DFT code (9 atoms): 21 s on 16 vCPUs (AMD EPYC).", "rev-vdW-DF2 states of a free atom in the DFT code (1 atoms): 17 s on 8 vCPUs (AMD EPYC).", "RPBE single point of a clean slab, with the search for lower states, in the DFT code (9 atoms): 20 s on 16 vCPUs (AMD EPYC).", "RPBE states of a free atom in the DFT code (1 atoms): 9 s on 8 vCPUs (AMD EPYC)."]}